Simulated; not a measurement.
{"series": "Adsorption of compounds of Al on a free monolayer of h-BN", "what_changes": "the ligands", "about": "These values are gathered from the members' own records, and the series may have further members that aren't given here. A pair of members is compared in the methods that have both. The methods disagree on it if two put it in opposite orders, each by more than any stated margin, and it's otherwise too close to tell if one is within that margin. Signs are counted likewise. A percentage is null where the mean size is within the margin. Agreement between methods doesn't show that they're right.", "quantities": [{"quantity": "adsorption energy, in eV", "methods_and_checks": ["Plane-wave PAW DFT, with one adsorbate in a periodic slab's cell. A learned potential proposed the poses, r²SCAN+rVV10 relaxed the best, and the other functionals took its lowest structure, which they relaxed again on metals and left as it was elsewhere, so another form may be lower in them. Each value is for the lowest structure found in which the adsorbate stays whole, counted from the clean slab and the free adsorbate, and is negative for binding. A member that reacted in every start, or in effect in its lowest structure, is missing. Reactions weren't searched for and no barrier was calculated, so a member with no remark on a lower product may be only metastable too. Members can also differ in their cell, as each one's coverage shows, and unlike surfaces in their slab's thickness and in how fully they're ended."], "members": [{"member": "AlCl3", "note": "0.7 per nm²; Al bonded to the surface's N at 2.15 Å; counted from the monomer, though its vapour can be largely dimers; its class is unchecked against measurements", "r²SCAN+rVV10": -0.82, "rev-vdW-DF2": -0.71, "RPBE-D3": -0.69, "HSE06-D3": -0.87, "ωB97M-V": -0.91}, {"member": "AlMe2Cl", "note": "0.7 per nm²; Al partly bonded to the surface's N at 2.35 Å; counted from the monomer, though its vapour can be largely dimers; its class is unchecked against measurements", "r²SCAN+rVV10": -0.61, "rev-vdW-DF2": -0.52, "RPBE-D3": -0.49, "HSE06-D3": -0.62, "ωB97M-V": -0.7}, {"member": "AlMe3", "note": "0.7 per nm²; Al partly bonded to the surface's N at 2.47 Å; counted from the monomer, though its vapour can be largely dimers; its class is unchecked against measurements", "r²SCAN+rVV10": -0.59, "rev-vdW-DF2": -0.52, "RPBE-D3": -0.48, "HSE06-D3": -0.59, "ωB97M-V": -0.68}, {"member": "AlMe2(OiPr)", "note": "0.7 per nm²; O bonded to the surface's B at 1.64 Å; counted from the monomer, though its vapour can be largely dimers; its class is unchecked against measurements", "r²SCAN+rVV10": -0.67, "rev-vdW-DF2": -0.57, "RPBE-D3": -0.47, "HSE06-D3": -0.69, "ωB97M-V": -0.75}, {"member": "AlEt3", "note": "0.7 per nm²; no bond to the surface; counted from the monomer, though its vapour can be largely dimers; its class is unchecked against measurements", "r²SCAN+rVV10": -0.7, "rev-vdW-DF2": -0.66, "RPBE-D3": -0.65, "HSE06-D3": -0.73, "ωB97M-V": -0.83}], "agreement": {"margin": 0.05, "all methods": {"on_each_member's_sign": {"agree": 5, "disagree": 0}, "on_each_pair's_order": {"agree": 5, "disagree": 0, "too_close_to_tell": 5}}, "rev-vdW-DF2 against r²SCAN+rVV10": {"on_each_member's_sign": {"agree": 5, "disagree": 0}, "on_each_pair's_order": {"agree": 5, "disagree": 0, "too_close_to_tell": 5}, "mean_difference": 0.082, "mean_absolute_difference_as_percent_of_the_mean_size": 12.1, "mean_absolute_difference_in_changes_between_members_as_percent_of_their_mean_size": 30.9}, "RPBE-D3 against r²SCAN+rVV10": {"on_each_member's_sign": {"agree": 5, "disagree": 0}, "on_each_pair's_order": {"agree": 5, "disagree": 0, "too_close_to_tell": 5}, "mean_difference": 0.122, "mean_absolute_difference_as_percent_of_the_mean_size": 18.0, "mean_absolute_difference_in_changes_between_members_as_percent_of_their_mean_size": 58.2}, "HSE06-D3 against r²SCAN+rVV10": {"on_each_member's_sign": {"agree": 5, "disagree": 0}, "on_each_pair's_order": {"agree": 8, "disagree": 0, "too_close_to_tell": 2}, "mean_difference": -0.022, "mean_absolute_difference_as_percent_of_the_mean_size": 3.2, "mean_absolute_difference_in_changes_between_members_as_percent_of_their_mean_size": 21.8}, "ωB97M-V against r²SCAN+rVV10": {"on_each_member's_sign": {"agree": 5, "disagree": 0}, "on_each_pair's_order": {"agree": 7, "disagree": 0, "too_close_to_tell": 3}, "mean_difference": -0.096, "mean_absolute_difference_as_percent_of_the_mean_size": 14.2, "mean_absolute_difference_in_changes_between_members_as_percent_of_their_mean_size": 18.2}}}]}